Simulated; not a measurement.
{"formula": "FrPt(SO4)2", "space_group": "P-1", "property": "effective masses", "method": {"name": "r²SCAN without spin–orbit coupling or phonons, as the bare bands' conductivity masses, averaged over each edge's carriers at 300 K", "program": "The DFT code and BoltzTraP2 26.3.1"}, "notes": ["A carrier's mass is the harmonic mean over directions.", "The distance to the next band is the least at one k-point, among the states within 0.1 eV of the edge.", "Spin–orbit coupling on its heavy atoms can change the masses markedly.", "The moments are held in their order, which a real crystal may have lost at 300 K. Another order, even of nearly the same energy, can halve or double a heavy mass.", "Values are capped at 50 mₑ. A heavier mass is only rough, and the interpolation's noise can make it far too light.", "The remaining notes are on the crystal's structure and ground state.", "Nearly all the compounds of Fr from which the hull is built are copies of like elements' compounds, so a missing competing phase is likelier than usual.", "With spin–orbit coupling a gap in r²SCAN is usually too narrow, so it needn't be nearer the real one than the gap without.", "The magnetic orders were compared without spin–orbit coupling, which is strong on Pt, and can change which is lowest.", "r²SCAN can choose the wrong magnetic order, or give one to a crystal that really has none."], "caution": "Some of these results are doubtful; see the notes after them.", "values": {"electron_mass_mₑ": 8.3, "electron_masses_by_direction_mₑ": {"along a": 3.0, "at 8° from [011]": "over 50", "at 21° from the normal to the ac plane": "over 50"}, "electron_density_of_states_mass_mₑ": 10, "effective_density_of_conduction_states_at_300_K_per_cm3": 8e+20, "distance_to_the_next_conduction_band_of_its_spin_eV": 2.86, "hole_mass_mₑ": 5.7, "hole_masses_by_direction_mₑ": {"at 4° from a": 2.1, "at 11° from the normal to the ac plane": 22, "at 2° from the normal to the ab plane": "over 50"}, "hole_density_of_states_mass_mₑ": 6.9, "effective_density_of_valence_states_at_300_K_per_cm3": 4.6e+20, "distance_to_the_next_valence_band_of_its_spin_eV": 0.12}, "structure": {"cell": {"a": 4.243, "b": 5.298, "c": 9.265, "alpha": 78.27, "beta": 90.01, "gamma": 76.4}, "sites": [["Fr", "1a", 0, 0, 0], ["Pt", "1g", 0, 0.5, 0.5], ["S", "2i", 0.4615, 0.6226, 0.7229], ["O", "2i", 0.2125, 0.7246, 0.5906], ["O", "2i", 0.2473, 0.5748, 0.3247], ["O", "2i", 0.3335, 0.4674, 0.8449], ["O", "2i", 0.4427, 0.1483, 0.2493]], "relaxed_in": "r²SCAN", "starting_structure": "a guess, made by putting other elements into another crystal's structure, with its cell estimated from like compounds, by learned potentials and a fit to DFT's volumes"}, "ground_state": {"method": "r²SCAN", "program": "dft", "energy_above_hull_meV_per_atom": 4, "magnetic_order": "antiferromagnetic"}, "notes_on_the_results": {"notes": ["Electrons: 2.97 mₑ along a, 70 at 8° from [011] and 120 at 21° from the normal to the ac plane, with a harmonic mean of 8.34. Their density-of-states mass, with all bands and valleys, is 10.1 mₑ. At the edge's own wavevector, the next band of its spin lies 3.00 eV higher. Among the states within 0.1 eV of the edge, that vertical distance falls to about 2.86 eV.", "Holes: 2.12 mₑ at 4° from a, 22.0 at 11° from the normal to the ac plane and 91 at 2° from the normal to the ab plane, with a harmonic mean of 5.68. Their density-of-states mass, with all bands and valleys, is 6.91 mₑ. At the edge's own wavevector, the next band of its spin lies 0.22 eV lower. Among the states within 0.1 eV of the edge, that vertical distance falls to about 0.12 eV.", "The gap of these bands, 0.54 eV, is well under HSE06's, 1.74, but HSE06 can overstate the gaps of such compounds, so either may be the nearer.", "The real crystal may be a metal, without these band edges.", "The magnetic cell is twice as large as the crystal's primitive cell. That folds the bands, so the next band can be the same one, brought from another wavevector.", "The remaining notes are on the crystal's structure and ground state.", "Without a U, the gap in r²SCAN of a compound with moments on an open d shell can be several times too narrow."], "on_the_method": {"known_error": "We have no test on magnets or on bands as narrow as its electrons' and holes', whose masses depend strongly on the functional, and whose real carriers often hop as small polarons."}}, "run_times": {"this_property": ["r²SCAN single point with band energies, 5 runs (24 atoms, 120 k-points, spin-polarised): from 81 s (bands at 20 k-points) to 3.9 min (bands at 320 k-points) on 16 vCPUs (Intel Xeon), summing to 15 min.", "BoltzTraP2, band interpolation and Boltzmann transport (24 atoms, 10 bands, 368 irreducible k-points): 6 s on 4 vCPUs (Intel Xeon).", "Together these used 3.9 vCPU-hours."]}}